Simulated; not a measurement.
{"property": "nucleation of a metal on a surface: a small cluster", "metal": "Rh", "atoms": 2, "substrate": "TiN(111), with a full layer of F in the places of the next N", "series": ["Rh clusters on TiN(111), with a full layer of F in the places of the next N, by the number of atoms", "Clusters of 2 atoms on TiN(111), with a full layer of F in the places of the next N, by the metal", "Clusters of 2 Rh atoms, by the substrate"], "slab": "The slab was cut from the bulk crystal, with 7 atomic layers, of which 4 are Ti. The lowest 3 are held at the bulk's places. A held layer of O covers its back. Its cell has 108 atoms. The full, ordered layer is an idealised ending.", "method": "Plane-wave PAW DFT, with a dipole correction, a 3×3 k-mesh and 0.15 eV of Gaussian smearing, from which the energies are extrapolated to none. r²SCAN+rVV10 (cutoff 570 eV) chose the structures. RPBE (510 eV) and PBEsol (510 eV) relaxed those again wherever they give a value, with no wider search. All are on r²SCAN+rVV10's lattice. In the DFT code each final energy had a search for lower electronic states with collinear spins, which doesn't try every magnetic order. There is no spin–orbit, zero-point or thermal term, and no vibrations were calculated. The free atom is in each method's lowest state, which needn't be the real atom's.", "search": "The learned potentials PET-MAD-S v1.6.0 and PET-OMat-S v1.0.0 (with D3) and a third one relaxed 486 random, grown and altered starts, some of them as deep as the lone adatom, and any that split or came within 4.3 Å of its periodic image was dropped. r²SCAN+rVV10 at 450 eV on a 2×2 k-mesh shifted off Γ began to relax 12 of their low structures, and went on with 4, of which 1 had the full settings. A potential also chose some of the relaxations' steps, but every structure here ends on DFT's own forces (at most 0.06 eV/Å, or 0.08 in the other relaxed methods). The lone adatom was relaxed from a structure that another search had found.", "definitions": "On the learned potentials most of this metal's clusters break bonds of this surface, so flat and heaped ones aren't compared. The energies are of the lowest structure that was met by relaxing clusters onto the surface, and include any reaction, so the binding against free atoms is only a lower bound. A positive binding is a gain.", "known_errors": "This method missed our own marks against measurements. In r²SCAN+rVV10, dimers' binding on metals had a median error of 47% (0.09 eV; always guessing the measured median gives 34%), too strong in 6 of 14, with the right sign in 10 of 11 changes over 0.1 eV. Lone atoms' binding, nearly all on metals, had a median error of 26% (0.53 eV; always guessing the measured median gives 15%), too strong in 21 of 26, with the right sign in 48 of 62 changes over 0.1 eV. Whether the flat cluster of six is the lower gave the observed wetting in 50 of 59 pairs, and wrongly said 'wets' in 9 and 'does not wet' in 0, while guessing that metals alone are wetted gets 50. No nitride, silica or passivated face was among these. A search of twice the effort from another seed, on 5 random pairs of this sort, ended over 0.1 eV lower for 3 of 10 structures and as much higher for 1 (by at most 0.6 eV, or 4% of that one's binding against free atoms).", "doubts": ["Some of these results are doubtful; see the notes after them."], "energies_eV": {"binding per atom, against lone adatoms": {"r²SCAN+rVV10": 0.75, "RPBE": -0.08, "PBEsol": 1.03}, "energy per atom over the bulk metal": {"r²SCAN+rVV10": 2.38, "RPBE": 2.28, "PBEsol": 2.54}, "binding per atom, against free atoms": {"r²SCAN+rVV10": 3.41, "RPBE": 2.71, "PBEsol": 4.14}}, "agreement_on_the_sign": {"binding per atom, against lone adatoms": "the methods disagree"}, "structures_in_r²SCAN+rVV10": {"surface_cell_ang": [[10.35, 0.0], [-5.17, 8.96]], "lowest": {"shape": "a line", "distances_between_neighbours_ang": [2.49], "each_atom's_nearest_in_the_slab_ang": ["F 2.10, Ti 2.29", "F 2.01, F 2.13"], "heights_over_the_clean_slab's_highest_atom_but_H_ang": [0.65, 0.69], "slab_bonds_parted": {"F–Ti": 5}, "largest_move_of_a_slab_atom_but_H_ang": 2.69, "bader_charge_e": -0.65, "atoms'_Hirshfeld_moments_muB": [0.0, 0.0], "moment_of_the_cell_muB": 0.0, "work_function_eV": 5.2, "binding_within_the_cluster_lifted_off_and_frozen_eV": 2.18, "binding_of_that_frozen_cluster_to_the_slab_eV": 4.63, "distance_to_its_periodic_image_ang": 8.2, "atoms_from_its_middle_ang": ["Rh 1.10 -0.59 -0.02", "Rh -1.10 0.59 0.02"], "nearest_slab_atoms_ang": ["F -3.05 0.95 0.33", "F 0.20 0.24 1.68", "Ti 1.86 0.67 -1.77", "Ti -0.69 -0.75 -1.87", "Ti -0.70 2.14 -1.79", "Ti 1.85 -2.17 -1.87", "Ti -3.19 0.76 -1.65", "F 1.15 2.41 -0.73", "F 3.71 0.82 -0.69", "F -1.62 -2.37 -0.71", "F 3.65 -2.28 -0.70", "F 1.03 -3.75 -0.72", "N 0.18 0.75 -2.99", "F -1.54 3.79 -0.69"]}}, "lone_adatom": {"binding_against_the_free_atom_eV": {"r²SCAN+rVV10": 2.66, "RPBE": 2.8, "PBEsol": 3.11}, "in_r²SCAN+rVV10": {"each_atom's_nearest_in_the_slab_ang": ["Ti 2.10"], "heights_over_the_clean_slab's_highest_atom_but_H_ang": [0.88], "slab_bonds_parted": {"F–Ti": 2, "N–Ti": 3, "Ti–Ti": 3}, "largest_move_of_a_slab_atom_but_H_ang": 3.41, "bader_charge_e": -0.81, "atoms'_Hirshfeld_moments_muB": [0.0], "moment_of_the_cell_muB": 0.0, "work_function_eV": 4.17}}, "free_atom's_unpaired_electrons": {"r²SCAN+rVV10": 3.0, "RPBE": 3.0, "PBEsol": 3.0}, "bulk_metal_cohesive_energy_eV": {"r²SCAN+rVV10": 5.79, "RPBE": 4.99, "PBEsol": 6.67}, "clean_slab_in_r²SCAN+rVV10": {"work_function_eV": 4.28}, "notes_on_the_results": {"doubts": ["On the learned potentials, bonds of the slab parted under 75% of the clusters of four that were let down on it. Such structures are many, so a lower one may well have been missed, for the lone adatom too."]}, "run_times": ["relaxations with a learned potential, and not DFT, 3 runs (109 to 110 atoms): 8 to 18 s each on one shared H100.", "search for a cluster's structures on the learned potential PET-MAD-S v1.6.0, 2 runs (109 to 110 atoms): 546 to 1,584 s each on 8 vCPUs (AMD EPYC).", "search for a cluster's structures on the learned potential PET-OMat-S v1.0.0, 2 runs (109 to 110 atoms): 271 to 631 s each on 8 vCPUs (AMD EPYC, Intel Xeon).", "r²SCAN+rVV10 points of a first look at a cluster, in the DFT code, 10 runs (109 to 110 atoms): 112 to 297 s each on 16 vCPUs (AMD EPYC).", "r²SCAN+rVV10 points of a first look at a cluster (first steps chosen on PET-MAD-S v1.6.0, corrected to them), in the DFT code, 3 runs (109 to 110 atoms): 148 to 378 s each on 16 vCPUs (AMD EPYC, Intel Xeon).", "r²SCAN+rVV10 points of a first look at a cluster (first steps chosen on PET-OMat-S v1.0.0, corrected to them), in the DFT code, 3 runs (109 to 110 atoms): 142 to 186 s each on 16 vCPUs (AMD EPYC, Intel Xeon).", "r²SCAN+rVV10 points that relax a cluster (first steps chosen on PET-OMat-S v1.0.0, corrected to them), in the DFT code (110 atoms): 164 s on 16 vCPUs (AMD EPYC).", "r²SCAN+rVV10 points that relax a cluster, with the search for lower states (first steps chosen on PET-OMat-S v1.0.0, corrected to them), in the DFT code, 2 runs (109 to 110 atoms): 442 to 1,139 s each on 32 vCPUs (AMD EPYC, Intel Xeon).", "search for a cluster's structures at the lone adatom's depth, on the learned potential PET-MAD-S v1.6.0 (110 atoms): 143 s on 16 vCPUs (Intel Xeon).", "search for a cluster's structures at the lone adatom's depth, on the learned potential PET-OMat-S v1.0.0 (110 atoms): 114 s on 16 vCPUs (Intel Xeon).", "r²SCAN+rVV10 points of a first look at a cluster (first steps chosen on PET-MAD-S v1.6.0, corrected to them), in the DFT code, 2 runs (110 atoms): 37 to 70 s each on one H100.", "r²SCAN+rVV10 points of a first look at a cluster (first steps chosen on PET-OMat-S v1.0.0, corrected to them), in the DFT code, 2 runs (110 atoms): 36 to 47 s each on one H100.", "r²SCAN+rVV10 points that relax a cluster (first steps chosen on PET-OMat-S v1.0.0, corrected to them), in the DFT code (110 atoms): 17 s on one H100.", "RPBE points that relax a cluster, with the search for lower states (first steps chosen on PET-OMat-S v1.0.0, corrected to them), in the DFT code, 2 runs (109 to 110 atoms): 187 to 250 s each on 32 vCPUs (AMD EPYC).", "PBEsol points that relax a cluster, with the search for lower states (first steps chosen on PET-OMat-S v1.0.0, corrected to them), in the DFT code, 2 runs (109 to 110 atoms): 347 to 575 s each on 32 vCPUs (Intel Xeon).", "r²SCAN+rVV10 single points of a cluster lifted off its slab, with the search for lower states, in the DFT code (2 atoms): 1,685 s on 8 vCPUs (Intel Xeon).", "r²SCAN+rVV10 relaxation of a clean slab (108 atoms): 663 s on 16 vCPUs (AMD EPYC).", "test of whether clusters break a slab's bonds, on the learned potential PET-MAD-S v1.6.0 (112 atoms): 638 s on 4 vCPUs (AMD EPYC).", "test of whether clusters break a slab's bonds, on the learned potential PET-OMat-S v1.0.0 (112 atoms): 210 s on 4 vCPUs (AMD EPYC).", "drawing of a cluster's random starts, 5 runs (109 to 111 atoms): 2 s each on 4 vCPUs (AMD EPYC).", "r²SCAN+rVV10 points that relax a cluster (first steps chosen on PET-MAD-S v1.6.0, corrected to them), in the DFT code, 2 runs (109 atoms): 90 to 282 s each on 16 vCPUs (AMD EPYC, Intel Xeon).", "r²SCAN+rVV10 points that relax a cluster, with the search for lower states, in the DFT code (109 atoms): 512 s on 32 vCPUs (AMD EPYC).", "RPBE relaxation of a clean slab, 2 runs (108 atoms): 31 to 391 s each on 16 vCPUs (AMD EPYC).", "PBEsol relaxation of a clean slab, 2 runs (108 atoms): 29 to 458 s each on 16 vCPUs (AMD EPYC).", "r²SCAN+rVV10 points that relax a cluster, with the search for lower states, in the DFT code (109 atoms): 73 s on one H100.", "RPBE points that relax a cluster, with the search for lower states, in the DFT code (109 atoms): 37 s on one H100.", "PBEsol points that relax a cluster, with the search for lower states, in the DFT code (109 atoms): 34 s on one H100.", "r²SCAN+rVV10 single point of a clean slab, with the search for lower states, in the DFT code (108 atoms): 564 s on 16 vCPUs (AMD EPYC).", "r²SCAN+rVV10 states of a free atom in the DFT code (1 atoms): 56 s on 8 vCPUs (AMD EPYC).", "r²SCAN+rVV10 relaxation of a bulk metal in the DFT code (1 atoms): 12 s on 8 vCPUs (AMD EPYC).", "RPBE single point of a clean slab, with the search for lower states, in the DFT code (108 atoms): 277 s on 16 vCPUs (AMD EPYC).", "RPBE states of a free atom in the DFT code (1 atoms): 24 s on 8 vCPUs (AMD EPYC).", "RPBE relaxation of a bulk metal in the DFT code (1 atoms): 8 s on 8 vCPUs (AMD EPYC).", "PBEsol single point of a clean slab, with the search for lower states, in the DFT code (108 atoms): 286 s on 16 vCPUs (AMD EPYC).", "PBEsol states of a free atom in the DFT code (1 atoms): 18 s on 8 vCPUs (AMD EPYC).", "PBEsol relaxation of a bulk metal in the DFT code (1 atoms): 8 s on 8 vCPUs (AMD EPYC)."]}